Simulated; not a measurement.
{"formula": "Y2Rh12Sb7", "space_group": "P-3", "property": "plasma frequency and Fermi velocity", "method": {"name": "r²SCAN", "program": "The DFT code and BoltzTraP2 26.3.1", "known_error": "In our tests on 28 metals, its plasma frequencies missed the measured ones by 13% in the median and were mostly too high, most of all in the magnets Fe and FeSn, at 1.7 and 2.6 times the measured."}, "notes": ["BoltzTraP2 interpolated the bands from 878 irreducible k-points. The sums over the Fermi surface are at 300 K, without spin–orbit coupling. The plasma frequency is Drude's, unscreened. All electrons are taken to have one mean free path λ, which isn't calculated. Correlations that make electrons heavier are left out."], "structure": {"cell": {"a": 10.446, "c": 4.043}, "sites": [["Y", "2d", "1/3", "2/3", 0.2564], ["Rh", "6g", 0.065, 0.444, 0.7495], ["Rh", "6g", 0.1185, 0.2644, 0.2564], ["Sb", "1a", 0, 0, 0], ["Sb", "6g", 0.1143, 0.7093, 0.7534]], "relaxed_in": "r²SCAN", "starting_structure": "a guess, made by putting other elements into a known structure and scaling its cell"}, "values": {"plasma_frequency_eV": 2.14, "rms_fermi_velocity_1e5_m_per_s": 2.08, "resistivity_times_mean_free_path_1e-16_ohm_m2": 25.8, "lowest_plasma_frequency_eV": 1.87, "highest_plasma_frequency_eV": 2.59, "resistivity_times_mean_free_path_along_best_axis_1e-16_ohm_m2": 18.8, "resistivity_times_mean_free_path_along_worst_axis_1e-16_ohm_m2": 31.8}, "ground_state": {"method": "r²SCAN", "program": "dft", "energy_above_hull_meV_per_atom": 0, "magnetic_order": "none"}, "notes_on_the_results": {"notes": ["The plasma frequency is 1.87 eV in the ab plane and 2.59 along c, with a root mean square of 2.14. On their own k-mesh, these sums have 0.73 states per eV and atom at the Fermi level.", "The resistivity times λ is 31.8 × 10⁻¹⁶ Ω m² in the ab plane and 18.8 along c, with a harmonic mean of 25.8."]}, "run_times": {"this_property": ["r²SCAN single point with band energies, 8 runs (21 atoms, 144 k-points): from 20 s (bands at 50 k-points) to 1.8 min (bands at 320 k-points) on 16 vCPUs (Intel Xeon), summing to 10 min.", "BoltzTraP2, band interpolation and Boltzmann transport, 4 runs (21 atoms, 8 bands): from 2 s (50 irreducible k-points) to 7 s (878 irreducible k-points) on 4 vCPUs, summing to 15 s.", "Together these used 2.7 vCPU-hours."]}}